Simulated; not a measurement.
{"material": "amorphous Si₅₇Sc₂₉Y₁₄ oxide", "family": "silicate, aluminate and oxynitride glasses", "design": {"Al": 0, "Mg": 0, "Sr": 0, "La": 0, "Y": 14, "Sc": 29, "Ta": 0, "Ti": 0, "nitrogen": 0}, "nominal_atomic_percent": {"Si": 20.47, "Sc": 10.41, "Y": 5.03, "O": 64.09}, "method": "One small cell of this glass, which a learned potential quenched from the melt. r²SCAN in the DFT code relaxed the atoms without spin, in a cell whose volume the potential had set, and HSE06 was run on the result. A gap lies between a cell's highest filled and lowest empty levels at Γ, so tail and defect states count. The formation energy is from the elements' crystals and O₂ and N₂ molecules, with no correction. The quench is many orders of magnitude faster than any real melt's, and the glass has no hydrogen or pores, so a deposited film may be denser or lighter. This composition may crystallise or unmix when it is really melted.", "check_against_measurements": "None of these values has been checked against measurements.", "atoms_in_the_cell": {"O": 50, "Sc": 8, "Si": 16, "Y": 4}, "shows_crystalline_order": false, "formation_energy_ev_per_atom": -3.235, "r2scan_gap_ev": 4.446, "hse06_gap_ev": 5.714, "relaxation": {"converged": true, "steps": 13, "energy_change_ev": -0.141, "largest_force_left_ev_per_angstrom": 0.033}, "structure_from_the_learned_potential": {"cubic_cell_side_angstrom": 10.177, "positions_angstrom": {"O": [[1.471, 5.245, 5.992], [0.653, 8.097, 4.908], [4.603, 9.828, 2.503], [8.835, 8.457, 8.449], [9.189, 1.501, 1.239], [3.179, 8.005, 3.912], [2.823, 4.406, 1.351], [0.146, 1.061, 8.867], [4.882, 7.221, 1.836], [0.858, 0.388, 4.936], [7.033, 3.909, 7.631], [4.212, 6.085, 9.528], [5.685, 2.285, 5.931], [1.761, 2.783, 6.96], [6.754, 4.423, 4.971], [5.642, 8.49, 9.807], [0.943, 2.847, 0.432], [6.752, 7.946, 6.893], [9.113, 9.833, 3.359], [2.297, 0.05, 9.902], [2.606, 8.354, 1.457], [1.66, 0.522, 2.318], [4.399, 0.852, 7.739], [8.807, 3.097, 9.271], [5.659, 1.914, 0.31], [9.251, 5.447, 8.252], [6.622, 6.138, 0.18], [8.398, 4.588, 2.576], [5.492, 9.743, 5.589], [5.377, 4.416, 2.024], [4.715, 4.622, 6.98], [9.665, 6.127, 0.487], [1.519, 4.906, 9.245], [1.118, 7.188, 8.591], [5.878, 7.264, 4.497], [7.385, 1.625, 3.116], [0.472, 5.932, 2.922], [3.82, 2.551, 2.971], [0.657, 3.146, 4.47], [7.32, 9.87, 1.325], [3.402, 0.916, 5.267], [8.133, 7.034, 2.37], [8.764, 9.477, 5.966], [4.015, 7.713, 6.464], [9.408, 3.596, 6.494], [3.349, 3.062, 9.35], [1.884, 9.721, 7.342], [3.409, 5.138, 3.775], [0.187, 9.026, 0.636], [7.143, 0.178, 7.994]], "Sc": [[0.602, 9.184, 8.772], [5.444, 1.386, 2.243], [1.841, 6.36, 4.191], [5.693, 0.281, 9.271], [2.368, 1.338, 8.249], [6.448, 5.956, 3.143], [2.429, 9.212, 5.557], [2.046, 1.661, 3.851]], "Si": [[9.282, 5.887, 2.119], [2.194, 3.758, 0.033], [9.878, 9.433, 4.762], [0.276, 5.981, 9.218], [4.79, 0.932, 6.143], [3.857, 4.159, 2.601], [3.867, 8.402, 2.486], [1.649, 9.647, 1.109], [5.241, 7.025, 0.189], [7.864, 9.089, 7.287], [8.646, 3.985, 7.92], [8.318, 0.55, 2.246], [9.826, 2.042, 10.025], [5.503, 8.092, 5.826], [0.886, 3.705, 6.011], [5.958, 3.88, 6.301]], "Y": [[8.06, 8.051, 0.357], [3.112, 5.976, 7.582], [5.472, 4.06, 9.798], [8.482, 3.233, 4.2]]}}, "structure_relaxed_by_dft": {"cubic_cell_side_angstrom": 10.177, "positions_angstrom": {"O": [[1.502, 5.245, 6.019], [0.658, 8.12, 4.887], [4.587, 9.875, 2.456], [8.795, 8.433, 8.438], [9.285, 1.554, 1.226], [3.185, 8.061, 3.92], [2.611, 4.273, 1.475], [10.128, 0.904, 8.764], [4.875, 7.283, 1.846], [0.858, 0.4, 4.948], [7.068, 3.851, 7.678], [4.265, 6.106, 9.554], [5.687, 2.229, 5.957], [1.734, 2.806, 7.052], [6.82, 4.346, 5.027], [5.681, 8.512, 9.807], [1.18, 2.529, 0.062], [6.736, 7.907, 6.854], [9.14, 9.88, 3.337], [2.242, 0.002, 9.874], [2.583, 8.351, 1.459], [1.665, 0.526, 2.294], [4.355, 0.856, 7.771], [8.918, 3.128, 9.278], [5.681, 1.916, 0.329], [9.231, 5.467, 8.281], [6.634, 6.19, 0.34], [8.304, 4.676, 2.532], [5.384, 9.683, 5.619], [5.263, 4.457, 1.97], [4.765, 4.589, 6.968], [9.672, 6.18, 0.529], [1.46, 4.877, 9.324], [1.125, 7.153, 8.601], [5.877, 7.225, 4.464], [7.442, 1.699, 3.076], [0.418, 5.89, 3.006], [3.852, 2.546, 3.016], [0.706, 3.16, 4.497], [7.359, 9.961, 1.291], [3.369, 0.94, 5.297], [8.177, 7.142, 2.414], [8.754, 9.46, 5.946], [4.003, 7.592, 6.462], [9.43, 3.62, 6.494], [3.517, 3.298, 9.349], [1.881, 9.726, 7.345], [3.369, 5.147, 3.78], [0.143, 9.036, 0.636], [7.101, 0.148, 7.943]], "Sc": [[0.585, 9.123, 8.731], [5.47, 1.41, 2.247], [1.833, 6.379, 4.218], [5.69, 0.288, 9.254], [2.304, 1.297, 8.279], [6.407, 6.076, 2.971], [2.415, 9.231, 5.559], [2.053, 1.641, 3.838]], "Si": [[9.263, 5.95, 2.152], [2.235, 3.744, 0.016], [9.877, 9.451, 4.752], [0.26, 5.978, 9.256], [4.754, 0.908, 6.174], [3.784, 4.143, 2.621], [3.836, 8.451, 2.491], [1.616, 9.625, 1.098], [5.259, 7.067, 0.21], [7.843, 9.05, 7.259], [8.683, 3.991, 7.92], [8.367, 0.616, 2.224], [9.857, 1.951, 9.927], [5.47, 8.025, 5.809], [0.914, 3.71, 6.04], [6.001, 3.815, 6.326]], "Y": [[8.088, 8.126, 0.38], [3.147, 5.886, 7.618], [5.539, 4.081, 9.849], [8.531, 3.318, 4.16]]}}, "run_times": ["a learned potential's quench at 7 K/ps in LAMMPS, 4 melts to a run, 4 runs (401 atoms): 3,347 to 4,188 s each on 4 vCPUs (AMD EPYC).", "a learned potential's quench of 6 small cells in LAMMPS (78 atoms): 193 s on 4 vCPUs (AMD EPYC).", "r²SCAN relaxation, 6 runs (78 atoms): 24 to 116 s each on 16 vCPUs (Intel Xeon).", "r²SCAN single point, 6 runs (78 atoms): 5 to 14 s each on 16 vCPUs (AMD EPYC, Intel Xeon).", "HSE06 single point, 6 runs (78 atoms): 18 to 36 s each on 16 vCPUs (Intel Xeon)."]}